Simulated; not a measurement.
{"formula": "Mn2Pd5As", "space_group": "Pbam", "property": "a calculation that gave no result", "of": {"calculation": "magnetocrystalline anisotropy", "settings": {"functional": "r2SCAN", "self-consistent": false}}, "method": {"name": "magnetocrystalline anisotropy, for the crystal as relaxed in r²SCAN", "program": "dft"}, "notes": ["The remaining notes are on the crystal's structure and ground state.", "r²SCAN can give a metal moments that are too large, or that the real one lacks, and can choose the wrong order."], "structure": {"cell": {"a": 5.464, "b": 10.658, "c": 4.132}, "sites": [["Mn", "4g", 0.1713, 0.1435, 0], ["Pd", "2b", 0, 0, 0.5], ["Pd", "4g", 0.188, 0.3948, 0], ["Pd", "4h", 0.0735, 0.7392, 0.5], ["As", "2d", 0, 0.5, 0.5]], "relaxed_in": "r²SCAN", "starting_structure": "a guess, made by putting other elements into another crystal's structure, and relaxing or resizing it with learned potentials"}, "ground_state": {"method": "r²SCAN", "program": "dft", "energy_above_hull_meV_per_atom": 20, "magnetic_order": "antiferromagnetic"}, "notes_on_the_results": {"notes": ["The anisotropy is not settled, since spin–orbit coupling cants the spins or mixes the levels too strongly for second variation to hold. Second variation gives K = 0.196 MJ/m³, which isn't given as a value. Spin–orbit coupling is added to the collinear state by second variation. In r²SCAN the spin moments within atomic spheres are Mn ±4.25, Pd2 ±0.10, Pd3 ±0.19 μB. The finest k-mesh has 5,832 points, with 136 empty bands and a smearing of 0.1 eV."]}, "run_times": {"this_calculation": ["r²SCAN single point with force-theorem magnetic anisotropy, 3 runs (16 atoms, 216 k-points, spin-polarised): from 3.8 min to 54 min (5,832-point k-mesh for the non-self-consistent bands) on 16 vCPUs, summing to 74 min.", "pymatgen, Ewald sums of magnetic dipoles: 1 s on 4 vCPUs (AMD EPYC).", "Together these used 20 vCPU-hours."]}}